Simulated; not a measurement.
{"property": "local vibrational modes of a defect", "host": "SiGe, ordered as zinc blende (the real alloy is random)", "formula": "SiGe", "defect": "P on a site of Ge", "symbol": "P_Ge", "charge": "+1", "space_group_of_the_host": "F-43m", "series": ["Local modes of an atom on a site of Ge in SiGe, ordered as zinc blende (the real alloy is random)", "Local modes of P_Ge in SiGe, ordered as zinc blende (the real alloy is random), by charge", "Local modes of P_Ge(+1) across hosts"], "method": "Every value is calculated by DFT, and not measured, in the plane-wave PAW program VASP 6.6.1, and is in the meta-GGA r²SCAN unless it's under another method's name. The cell has 64 sites, on the lattice of r²SCAN in our DFT code, with a shifted 2×2×2 k-mesh, a cutoff of 500 eV and the PAW files Ge_d, P_GW and Si. Its charge has a uniform background, and its forces no correction for that. Each run began with a rough one in PBEsol, from neutral atoms, whose mismatch in charge can set off a BRMIX warning there. The form and spin that it starts from were the lowest at this charge in HSE06, in a search of many sites, shapes and spins in our DFT code, on an earlier build, in which this charge is stable for some Fermi levels. That leaves out states whose carrier spreads into the host's bands. Such a search misses a lower form in about 4% of cases. r²SCAN relaxed that start, and moved the light atom (P#1) by ±0.02 Å along three axes. The other force constants began as the perfect supercell's in r²SCAN, with guessed springs for new bonds. Those that a local mode needs were then calculated, by further moves along it, until at least 95% of it lay along calculated moves. That analysis is by our own code. To compare methods, r²SCAN, the screened hybrid HSE06 and the GGAs PBEsol and RPBE were each set to relax the defect in a cell of 64 sites with one k-point, and to move it there along the highest of those modes, up to three (only the highest of a degenerate set), allowing for a small change in their shape. All keep that one lattice. Each method's own would change its values. There is no dispersion term, spin–orbit coupling, temperature or zero-point expansion of the lattice.", "lab_check": "For modes of heavier atoms, r²SCAN passed a check against 45 measured lines in semiconductors, with none in an oxide. It found no mode for one. Its harmonic values of the rest were 2.0% off on average and 9% at worst, and its changes between defects in one host were 8% off, with the right sign in 269 of the 270 that were over 3%. HSE06 was about 2% off, and PBEsol and RPBE 3 to 4% too low. Over both H and heavier atoms, 45 isotope shifts were 4.6% off. Most of the measured lines were read in abstracts, reviews and tables, and no mode in a gap of the host's bands was among them.", "known_error": "No larger cell was tried in this host. In silicon, a cell of this size with this k-mesh mostly gave wavenumbers up to 3% lower than one of 216 sites, and another structure for H beside Pt or Ag. Harder PAW files at 950 eV changed 115 defects' modes by 0.5% on average and 7% at most. Moving every atom changed three defects' by at most 0.2%. A mode near a band's edge can count as local in one cell and not in another, and one can be missed if it's weakly localised, above all in a gap, or if it lies mostly on a displaced neighbour. Under 1,000 cm⁻¹ HSE06's values, which come from its forces, are now and then rough. ", "definitions": "A local mode here lies outside the perfect crystal's phonon bands (over 1% above their top, or in a gap and 2.5% clear of them), and has at least 30% of its kinetic energy on the light atoms and their neighbours. The defect's other atoms may have modes of their own, which are given apart, and only where they were calculated and lie over 2% above the bands. The point group is that of the atoms within about 3 Å of the defect, to 0.05 Å. Modes that it makes degenerate are given as one, at their mean, since the cell's shape and its k-points can split them, and can lower the point group too. Wavenumbers are harmonic unless they're called anharmonic, and are for each element's commonest isotope. Whether a mode shows in infrared absorption or Raman scattering isn't calculated. A light atom's force constants and own wavenumbers are with every other atom held, along its three principal axes, and aren't lines of a spectrum. Its quartiles are those of the wavenumbers among which its kinetic energy along that axis is shared once all atoms move. Inside the host's bands these are rough, since they rest mostly on the perfect crystal's force constants, and are no sharp lines. A small v is a vacancy.", "notes": ["The perfect host's force constants were calculated with the PAW file Ge_d_GW in place of Ge_d."], "structure_in_r²SCAN": {"shape": "One P lies on a 4-fold site of Ge, with 4 Si at 2.36 Å.", "point_group": "Td", "atoms_Å": {"P#1": "0.000 0.000 0.000", "Si#2": "1.364 -1.364 -1.363", "Si#3": "-1.364 1.364 -1.364", "Si#4": "1.364 1.363 1.364", "Si#5": "-1.363 -1.364 1.364", "Ge#6": "2.765 -2.765 0.018", "Ge#7": "-0.018 -2.765 -2.764"}, "largest_force_left_eV/Å": 0.009}, "electrons_in_r²SCAN": {"net_spin_μB": 0, "least_gap_within_one_spin_at_the_k_point_eV": 1.36, "energies_of_other_net_spins_above_it_unrelaxed_with_64_sites_and_one_k_point_eV": {"2 μB": 1.27}}, "top_of_the_host's_phonon_bands_in_r²SCAN": "416 cm⁻¹, from the force constants of a perfect cell of 216 sites.", "local_modes": [{"r²SCAN_wavenumber_cm⁻¹": 424, "degeneracy": 3, "split_in_this_cell_into_cm⁻¹": [425, 425, 424], "lies": "2% above the host's phonon bands", "shares_of_its_kinetic_energy": {"P#1": 0.17, "Si#3": 0.09, "Si#2": 0.09, "Si#5": 0.09, "Si#4": 0.08}, "by_method_with_64_sites_and_one_k_point_cm⁻¹": {"r²SCAN": 427, "HSE06": 435, "PBEsol": 417, "RPBE": 424}, "methods'_range_as_%_of_their_mean": 4.2}, {"r²SCAN_wavenumber_cm⁻¹": 253, "degeneracy": "unclear, as this cell splits it from a partner, or mixes it with another mode, or its partner was missed", "lies": "in the gap between the host's phonon bands, from 244 to 345 cm⁻¹", "shares_of_its_kinetic_energy": {"P#1": 0.19, "Ge#7": 0.07, "Ge#6": 0.07, "Si#2": 0.07, "Si#4": 0.03, "Si#3": 0.02}, "moves_for_a_longest_of_1": {"P#1": "-0.26 0.91 0.31", "Si#2": "-0.32 0.40 0.33", "Si#3": "-0.20 0.27 -0.14", "Si#4": "0.16 0.29 0.22", "Si#5": "0.04 0.16 -0.04", "Ge#6": "0.24 -0.29 0.12", "Ge#7": "-0.12 -0.30 -0.25"}, "changes_of_bonds_with_those_moves": {"P#1–Si#3": -0.15, "P#1–Si#2": 0.25, "P#1–Si#4": -0.16}, "by_method_with_64_sites_and_one_k_point_cm⁻¹": {"r²SCAN": 251, "HSE06": 255, "PBEsol": 243, "RPBE": 249}, "methods'_range_as_%_of_their_mean": 4.7}], "light_atoms_in_r²SCAN": [{"atom": "P#1", "neighbours_Å": {"Si#3": 2.362, "Si#2": 2.362, "Si#4": 2.362, "Si#5": 2.362}, "principal_axes": [{"axis": "0.11 -0.64 0.76", "force_constant_eV/Å²": 11.7, "own_wavenumber_cm⁻¹": 321, "quartiles_cm⁻¹": [220, 250, 410]}, {"axis": "0.84 -0.34 -0.41", "force_constant_eV/Å²": 11.7, "own_wavenumber_cm⁻¹": 321, "quartiles_cm⁻¹": [220, 250, 410]}, {"axis": "0.53 0.69 0.50", "force_constant_eV/Å²": 11.7, "own_wavenumber_cm⁻¹": 321, "quartiles_cm⁻¹": [220, 250, 410]}]}], "bonds_by_method_with_64_sites_and_one_k_point_Å": {"mean from P#1 to Si#3, Si#2, Si#4 and Si#5": {"r²SCAN": 2.363, "HSE06": 2.359, "PBEsol": 2.361, "RPBE": 2.356}}, "host_crystal": {"primitive_cell_Å": ["2.7734 -2.7734 0.0000", "-2.7734 0.0000 -2.7734", "2.7734 2.7734 0.0000"], "supercell_matrices": {"64 sites": [[2, 4, 2], [2, 0, 2], [2, 0, -2]]}}, "run_times": ["r²SCAN relaxation, force constants and local modes, in VASP, in the small cell, on a 2×2×2 k-mesh (64 atoms): 3,789 s on 32 vCPUs (AMD EPYC).", "r²SCAN relaxation and displacements, in VASP, in the small cell (64 atoms): 438 s on 16 vCPUs (Intel Xeon).", "HSE06 relaxation and displacements, in VASP, in the small cell (64 atoms): 1,103 s on 32 vCPUs (AMD EPYC).", "PBEsol relaxation and displacements, in VASP, in the small cell (64 atoms): 189 s on 16 vCPUs (Intel Xeon).", "RPBE relaxation and displacements, in VASP, in the small cell (64 atoms): 282 s on 16 vCPUs (AMD EPYC).", "r²SCAN single point at another spin, in VASP, in the small cell (64 atoms): 115 s on 16 vCPUs (AMD EPYC)."]}